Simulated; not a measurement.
{"formula": "SrSbO3", "space_group": "P2_1/c", "property": "effective masses", "method": {"name": "r²SCAN without spin–orbit coupling or phonons, as the bare bands' conductivity masses, averaged over each edge's carriers at 300 K", "program": "The DFT code and BoltzTraP2 26.3.1", "known_error": "In our tests against HSE06 with spin–orbit coupling, r²SCAN's mean masses were 8% off for the electrons of 12 semiconductors and 13% off for the holes of nine, which were mostly too light."}, "notes": ["A carrier's mass is the harmonic mean over directions.", "The distance to the next band is the least at one k-point, among the states within 0.1 eV of the edge.", "Spin–orbit coupling on its heavy atoms can change the masses markedly.", "Coordinates of k are in the reciprocal axes of the conventional cell.", "The remaining notes are on the crystal's structure and ground state.", "The gap in r²SCAN is typically 20 to 30% too narrow, by our tests."], "structure": {"cell": {"a": 5.834, "b": 5.922, "c": 10.116, "beta": 125.02}, "sites": [["Sr", "4e", 0.2402, 0.0406, 0.7499], ["Sb", "2a", 0, 0, 0], ["Sb", "2d", 0.5, 0, 0.5], ["O", "4e", 0.1436, 0.2249, 0.4526], ["O", "4e", 0.2321, 0.6957, 0.4571], ["O", "4e", 0.3188, 0.0269, 0.2338]], "relaxed_in": "r²SCAN", "starting_structure": "a guess, made by putting other elements into another crystal's structure, and relaxing or resizing it with learned potentials"}, "values": {"electron_mass_mₑ": 0.4, "electron_masses_by_direction_mₑ": {"at 19° from c": 0.32, "along b": 0.4, "at 19° from the normal to the bc plane": 0.51}, "electron_density_of_states_mass_mₑ": 0.41, "effective_density_of_conduction_states_at_300_K_per_cm3": 6.5e+18, "conduction_bottom_at": "zone-boundary point k = (0.5, 0, 0)", "distance_to_the_next_conduction_band_eV": 0.06, "hole_mass_mₑ": 1.0, "hole_masses_by_direction_mₑ": {"along b": 0.69, "along a": 0.86, "normal to the ab plane": 2.5}, "hole_density_of_states_mass_mₑ": 4.5, "effective_density_of_valence_states_at_300_K_per_cm3": 2.4e+20, "valence_top_at": "zone-boundary point k = (0.5, 0.5, −0.5)", "distance_to_the_next_valence_band_eV": 0.0}, "ground_state": {"method": "r²SCAN", "program": "dft", "energy_above_hull_meV_per_atom": 128, "magnetic_order": "none"}, "notes_on_the_results": {"notes": ["Two bands meet at the valence top, to within 5 meV."]}, "run_times": {"this_property": ["r²SCAN single point with band energies, 6 runs (20 atoms, 36 k-points): from 10 s (bands at 63 k-points) to 20 s (bands at 284 k-points) on 16 vCPUs (AMD EPYC), summing to 98 s.", "r²SCAN single point with band energies (20 atoms, 36 k-points, bands at 1 k-point): 10 s on 4 vCPUs (AMD EPYC).", "BoltzTraP2, band interpolation and Boltzmann transport (20 atoms, 4 bands, 746 irreducible k-points): 25 s on 4 vCPUs (AMD EPYC).", "Together these used 28 vCPU-minutes."]}}